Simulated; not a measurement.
{"series": "Thermal ALD from Ru(EtCp)2 and AlCl3 and then H2", "what_changes": "the film or its face", "about": "These values are gathered from the members' own records, and the series may have further members that aren't given here. A pair of members is compared in the methods that have both. The methods disagree on it if two put it in opposite orders, each by more than any stated margin, and it's otherwise too close to tell if one is within that margin. Signs are counted likewise. A percentage is null where the mean size is within the margin. Agreement between methods doesn't show that they're right.", "quantities": [{"quantity": "the width of the film's window of self-limited growth up to 400 °C, in K (25 for each temperature in it)", "methods_and_checks": ["Our own mean-field simulations of thermal ALD on one face of the film, every 25 °C from 50 to 650 °C, with rate constants from plane-wave DFT: rev-vdW-DF2's structures and vibrations, and each functional's single points. Doses are 10 Pa of the precursor for 2 s and 100 Pa of each co-reactant for 10 s. optB88-vdW is close kin to rev-vdW-DF2, and RPBE has no dispersion, which can give a molecule a false barrier to landing. The model has only the film's own surface and buries free carbon only where a quantity says so, so it can miss the decomposition that ends a real window. It assumes that by-products never return, so that an uphill cycle can run, that a dose of Si or B limits itself, and that just one layer of a compound film can react in a cycle, and mixes freely. It also assumes that H and a co-reactant's own species don't crowd the precursor's, though in DFT's layers they do. Many windows rest on that, so a note gives rev-vdW-DF2's value with shared crowding where it differs. Each cycle has its own list of steps, whose choice can change a carbon-bearing precursor's growth hundreds of times, and decide whether there is any. A full layer can jam, since a step's products need their whole size in it, which can give a false lack of growth. Growth can be very sensitive to those sizes: making one residue 7% smaller cut one cycle's a hundredfold, and giving fragments that differ only in H their own sizes, in place of one, moved some onsets by over 200 K, in several functionals alike. Growth counts as the film's where it's near its composition, the precursor doesn't go on depositing with its residues, and no one foreign solid stays favoured, with over one atom a nm² of its foreign elements on the face, through all the doses (in unlimited growth, the precursor's) of the last cycle, or of most of the last ones where they swing. One usually is after some dose, so a real film may be impure. Growth doesn't count as self-limited where a longer dose of the precursor, or of a co-reactant with Al or Zn, was found to raise the deposit steeply, to several layers. All four functionals put every checked deposition from a halide, a carbonyl or RuO4 too far uphill, by about half of its enthalpy's mean size, so a lack of growth, or etching, may be false even where they agree. This model missed our pass mark against published processes (70% of each outcome right, and temperatures within 50 K, better than guessing their median and 75% in order). So did an earlier version, whose cases guided its changes. It ran at its own doses, on flat faces, and is fitted to no case, but wasn't built blind to any. Growth counted, self-limited or not, at any temperature that the paper tried, unless one foreign solid stayed favoured. The figures are rev-vdW-DF2's. Its new cases are too few for a pass. Of 6 processes that grew the metal, it grew it in 3, but all of those are just old cases with one more dose. In 6 that grew an oxide or a nitride, it grew no metal, but nothing else either. For 7 precursors, its temperatures of decomposition were a mean 219 K from the published ones (42% of the absolute temperature; +162 K with its sign), or 120 K (23%; +40 K) if their carbon can become graphite, against 85 K for guessing their median. Many of the published ones are only upper bounds, and one is disputed. On the old cases, which are no test of the changes, it grew the metal in 19 of the 24 that did (RPBE in 4, and rev-vdW-DF2 in 2 if every adsorbate crowds every other), and wrongly in 3 of the 11 that didn't. It was off by 78 K (16%; +58 K) in 18 lowest reported temperatures of growth, against 47 K for guessing, and by 267 K (50%; +255 K) in 8 of decomposition, or 126 K (24%; +37 K) with graphite, against 86 K. Temperatures outside 50 to 650 °C count as those ends, and without graphite 9 of the 15 precursors didn't decompose below 650 °C. Most of the processes that grew the metal burn the ligands of Ru, Rh or Ir, and none confirms the model's growth from a chloride, or of a silicide or an aluminide. The model also missed our pass mark on published processes for Co, Cu, Ni, Pt, W and four nitrides, with no silicide or aluminide among them. They were listed beforehand, but the model was then changed after runs on closely related cycles, and a few weren't calculated. In rev-vdW-DF2 it grew the metal in 13 of 15 that did (7 if every adsorbate crowds every other, and 4 in RPBE), though two of those were only a Cu precursor's own decomposition. The count stayed at 13 until more of nitrogen's steps were added, which made it 14, but that came after these results had been seen, so the gain is no test. It grew the metal in just 2 of 12 more that had been set aside as poorer tests. It grew a conducting nitride in 2 of 10 that did, and only from 450 °C. Of 28 that gave an oxide, another nitride or nothing, it wrongly grew the conductor in 11 (4 with that crowding), and nothing in 14. With O₂ or O₃ as the only co-reactant, all 12 processes of Co, Cu, Ni and W really gave oxides, but it gave the metal in 7. It was off by a mean 122 K (23% of the absolute temperature; +89 K with its sign) in 11 lowest reported temperatures of growth, most of all on the nitrides, against 79 K for guessing their median. In 11 temperatures of decomposition, many only bounds and none on Cu or Ni, it was off by 264 K (51%; +264 K), or 135 K (26%; +84 K) with graphite, against 66 K. Those figures count as 650 °C the 2 that didn't grow below that, and the 7 that didn't decompose (1 with graphite)."], "members": [{"member": "RuAl(100)", "note": "Its outcome depends on steps whose tops weren't found. The precursor's carbon has no sink in the model's main runs, so any that stays shuts the face, and limits the growth by assumption. A lack of deposition by the precursor alone, or a window's upper end, is therefore no sign that it's stable. In the other limit, if its carbon can also become graphite with no barrier, which may be too easy, the precursor alone still stops up to 650 °C in rev-vdW-DF2. Other residues, or fragments that don't reach bare C, can still shut the face, so that is no sign of stability either.", "rev-vdW-DF2": 0.0, "r²SCAN+rVV10": 0.0, "optB88-vdW": 0.0, "RPBE": 0.0}, {"member": "RuAl(110)", "note": "With shared crowding, 0 K. The precursor's own deposition leaves 0 K of rev-vdW-DF2's window if its carbon can also become graphite with no barrier. At 400 °C rev-vdW-DF2 favours solid C after Ru(EtCp)2, by 0.56 eV an atom; and C after AlCl3, by 0.56 eV an atom. The model keeps such atoms on top, for another dose to remove, so a real film may be less pure, or that solid. The precursor's carbon has no sink in the model's main runs, so any that stays shuts the face, and limits the growth by assumption. A lack of deposition by the precursor alone, or a window's upper end, is therefore no sign that it's stable. In the other limit, if its carbon can also become graphite with no barrier, which may be too easy, the precursor alone first goes on depositing at 225 °C in rev-vdW-DF2. Only bare C atoms and chains become graphite, so any other fragments can jam the face, and delay that by over 100 K. At 225 to 275 °C in rev-vdW-DF2; 225 to 300 °C in optB88-vdW the cycles don't settle, but swing, and their mean is given. Such swings need the model's uniform layer, and may not be real.", "rev-vdW-DF2": 25.0, "r²SCAN+rVV10": 0.0, "optB88-vdW": 25.0, "RPBE": 0.0}], "agreement": {"margin": 25.0, "all methods but RPBE": {"on_each_member's_sign": {"agree": 0, "disagree": 0, "too_close_to_tell": 2}, "on_each_pair's_order": {"agree": 0, "disagree": 0, "too_close_to_tell": 1}}, "all methods": {"on_each_member's_sign": {"agree": 0, "disagree": 0, "too_close_to_tell": 2}, "on_each_pair's_order": {"agree": 0, "disagree": 0, "too_close_to_tell": 1}}, "r²SCAN+rVV10 against rev-vdW-DF2": {"on_each_member's_sign": {"agree": 0, "disagree": 0, "too_close_to_tell": 2}, "on_each_pair's_order": {"agree": 0, "disagree": 0, "too_close_to_tell": 1}, "mean_difference": -12.5, "mean_absolute_difference_as_percent_of_the_mean_size": null, "mean_absolute_difference_in_changes_between_members_as_percent_of_their_mean_size": null}, "optB88-vdW against rev-vdW-DF2": {"on_each_member's_sign": {"agree": 0, "disagree": 0, "too_close_to_tell": 2}, "on_each_pair's_order": {"agree": 0, "disagree": 0, "too_close_to_tell": 1}, "mean_difference": 0.0, "mean_absolute_difference_as_percent_of_the_mean_size": null, "mean_absolute_difference_in_changes_between_members_as_percent_of_their_mean_size": null}, "RPBE against rev-vdW-DF2": {"on_each_member's_sign": {"agree": 0, "disagree": 0, "too_close_to_tell": 2}, "on_each_pair's_order": {"agree": 0, "disagree": 0, "too_close_to_tell": 1}, "mean_difference": -12.5, "mean_absolute_difference_as_percent_of_the_mean_size": null, "mean_absolute_difference_in_changes_between_members_as_percent_of_their_mean_size": null}}}]}